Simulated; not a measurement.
{"material": "Fm-3m TbAs(100) on Pmc2₁ ScAlN₂(110) [wurtzite (10-10)]", "family": "metals on semiconductors and insulators", "design": {"substrate": "ScAlN2", "film": "TbAs", "fit": 1}, "method": "One abrupt interface between two stoichiometric slabs in vacuum, at 0 K, with the film strained to the substrate. Indices are on the axes of each space group's standard setting. Each crystal was relaxed beforehand in r²SCAN+rVV10 in VASP. The learned potential PET-MAD ranked its faces and endings, and with D3 chose the arrangement, and but for magnetic metals and some other magnets set the film's thinning and inner displacements and each slab's far face, which DFT holds as they are. r²SCAN+rVV10 in our DFT code (PAW, 480 eV, dipole correction) relaxed up to 6 Å on each side of the interface, and the same atoms of each slab alone, for up to three pairs of endings. The values are those of the pair with the highest work of separation less the cost of its two cuts, which is the potential's less what the bare slabs gain in DFT. Band edges are those of the unstrained bulk crystals in HSE06, plus any spin–orbit shift from r²SCAN in VASP, lined up by the atoms' potentials in each slab's middle, and followed to the interface along any field there.", "check_against_measurements": {"summary": "The barriers were compared with published measurements on 249 pairs, whatever face was measured and with a pair's two barriers related by its measured gap, and were 0.45 eV off for electrons and 0.53 for holes (root mean square), with the largest misses on wide gaps. Their differences between two substrates under one metal beat predicting none, though for electrons only narrowly without the gaps of over 5 eV, but those between two metals on one substrate didn't: they were 0.44 eV off against 0.38, though 70% of those measured at 0.2 eV or more had the right sign. The works were compared with those of 62 pairs, mostly from liquid drops on ceramics or glass and then raised by 28% (the median by which the solid metals' calculated surface energies exceed their liquids' measured surface tensions), and were 0.76 J/m² too high on average, most of all on nitrides, SiC and diamond, and their differences were worse than predicting none (1.04 against 0.54 J/m²). The dipole is unchecked. Where two metals' barriers were calculated to differ by 0.65 eV or more, the measured difference was typically a third of that, so a ranking of metals is the calculation's, and may not hold in real contacts. The 25 electron barriers that were calculated at 0.6 eV or less, with 1.5 eV or more for holes, were 0.5 eV too low on average. About a fifth of the library was added after this comparison: most of its magnets, ordered alloys and semimetals, every crystal of over 24 atoms, and those with Pr, Nd or a noble gas. Eleven electron barriers with those metals, seven of them Cr's, were then 0.77 eV off, or 0.43 without Cr on BN, which was 2.2 eV too low. Three more were stopped unfinished.", "properties": {"electron barrier": {"bar": "missed, with an error in a change of substrate of 0.63 eV, against a bar of 0.40 and 1.31 for predicting no change", "least_change_taken_as_resolved": "0.65 eV"}, "hole barrier": {"bar": "missed, with an error in a change of substrate of 0.80 eV, against a bar of 0.40 and 1.71 for predicting no change", "least_change_taken_as_resolved": "0.8 eV"}}, "failed": {"a barrier's change between two metals on one substrate": "an error of 0.44 eV, against a bar of 0.40 and 0.38 for predicting no change", "work of separation": "an error in a change of 1.04 J/m², against a bar of 0.45 and 0.54 for predicting no change"}}, "known_limit": "Against measurements of liquid metals on crystals with a gap, this method's works of separation did worse than predicting no change. They are those of ideal, clean faces, and can be many times the measured ones, above all on diamond, SiC and nitrides. Where our DFT code holds a lanthanide's 4f shell in the core, it uses pslibrary's PAW files with an added f projector. That projector was set by agreement with VASP, so a repeat in VASP isn't wholly independent.", "warnings": ["The 4f electrons of Tb are held in the core, as for a trivalent atom, by pslibrary's PAW files with an added f projector that was set by agreement with VASP.", "ScAlN₂ is a small ordered cell, which stands for a crystal whose mixed atoms are usually disordered. Its gap and band edges may differ from a random one's by a few tenths of an eV.", "Nothing tests how far the two crystals would react in time, or whether this interface could be grown. Other faces, endings or oxygen contents can give very different values."], "caution": "Some of these results are doubtful; see the notes after them.", "substrate": {"formula": "ScAlN2", "space_group": "Pmc2_1", "lattice_lengths_A": [3.322, 5.916, 4.934], "face": "(110)", "cells_in_the_ending": 1, "outer_planes_before_relaxing": "ScAlN₂, ScAlN₂ at 1.0 Å, ScAlN₂ at 3.0 Å", "on_the_relaxed_bare_face": "each element's outermost atom lies at a depth of 0.0 Å for Sc, 0.1 Å for N and 0.5 Å for Al", "hse06_gap_eV": 4.21, "r2scan_rvv10_gap_without_spin_orbit_coupling_eV": 3.37, "spin_orbit_coupling_included": false, "bare_ionisation_energy_eV": 5.17, "bare_electron_affinity_eV": 0.96}, "film": {"formula": "TbAs", "space_group": "Fm-3m", "lattice_lengths_A": [5.824, 5.824, 5.824], "face": "(100)", "cells_in_the_ending": 1, "outer_planes_before_relaxing": "TbAs, TbAs at 2.9 Å", "on_the_relaxed_bare_face": "each element's outermost atom lies at a depth of 0.0 Å for As and 0.2 Å for Tb", "note": "The lattice lengths are the unstrained crystal's, and the bare levels the strained film's.", "bare_work_function_eV": 3.95}, "fit": "6 cells of TbAs(100) on 3 of ScAlN₂(110), with [011] along [1-11], in 100.4 Å² and 216 atoms; the film is strained by +2.2% and −3.4% in the plane and +0.4% along its normal", "values": {"electron_barrier_eV": 2.05, "hole_barrier_eV": 2.16, "work_of_separation_J_per_m2": 1.2, "shortest_distance_across_A": 2.34, "interface_dipole_eV": 0.94}, "standard_errors": {}, "definitions": {"electron_barrier_eV": "The substrate's conduction edge less the Fermi level.", "hole_barrier_eV": "The Fermi level less the substrate's valence edge.", "work_of_separation_J_per_m2": "The energy to part the interface into two relaxed slabs, with the film still strained.", "shortest_distance_across_A": "The shortest distance between an atom of the substrate and one of the film.", "interface_dipole_eV": "How far joining raises the film's levels against the substrate's, from where a common vacuum level puts them."}, "search": ["the learned potential PET-MAD, with D3's dispersion, relaxed 32 placings, and has a work of separation of 1.29 J/m² for this one", "ScAlN₂ ends, before relaxing and in one cell of its face, in ScAlN₂, ScAlN₂ at 1.0 Å, ScAlN₂ at 3.0 Å", "TbAs ends, before relaxing and in one cell of its face, in TbAs, TbAs at 2.9 Å", "ScAlN₂'s indices are on its ordered cell's axes, and its (110) is the (10-10) face of its parent wurtzite", "the potential has no spin, and was given Y in place of Tb"], "other_endings": [], "bonding": "shortest distance across 2.34 Å (Tb–N, the film's atom first); contacts within 1.17 times their covalent radii and 0.7 Å of both atoms' shortest: Tb–N 5.0 per nm² at 2.34–2.55 Å, As–Sc 4.0 per nm² at 2.68–3.37 Å, Tb–Al 3.0 per nm² at 3.07–3.44 Å, Tb–Sc 1.0 per nm² at 3.22 Å", "structure": {"cell_A": [[4.934, 6.784, 0.0], [-9.868, 6.784, 0.0], [0.0, 0.0, 43.2]], "symbols": "N Sc Al N N Al Sc N N Sc Al N N Al Sc N N Sc Al N N Al Sc N N Sc Al N N Al Sc N N Sc Al N N Al Sc N N Sc Al N N Al Sc N N Sc Al N N Al Sc N N Sc Al N N Al Sc N N Sc Al N N Al Sc N N Sc Al N N Al Sc N N Sc Al N N Al Sc N N Sc Al N N Al Sc N N Sc Al N N Al Sc N N Sc Al N N Al Sc N N Sc Al N N Al Sc N N Sc Al N N Al Sc N N Sc Al N N Al Sc N N Sc Al N N Al Sc N N Sc Al N N Al Sc N N Sc Al N N Al Sc N N Sc Al N N Al Sc N Tb As Tb As Tb As Tb As Tb As Tb As Tb As Tb As Tb As Tb As Tb As Tb As Tb As Tb As Tb As Tb As Tb As Tb As Tb As Tb As Tb As Tb As Tb As Tb As", "substrate_atoms": 168, "positions_from_the_learned_potential_A": [[-5.37, 4.73, 6.91], [-2.42, 11.46, 6.75], [-2.27, 8.01, 7.24], [-0.53, 7.91, 6.87], [-7.93, 6.41, 7.69], [-4.9, 13.14, 7.72], [-0.01, 9.66, 7.74], [-2.77, 9.68, 7.85], [-5.26, 6.38, 9.68], [-7.41, 6.29, 9.71], [-2.37, 9.66, 9.77], [-0.5, 9.54, 9.77], [-2.96, 8.08, 10.58], [-4.86, 7.99, 10.65], [-4.94, 4.52, 10.69], [-2.78, 11.26, 10.73], [-0.31, 8.01, 12.55], [-2.47, 7.97, 12.57], [-2.38, 11.28, 12.62], [-5.43, 4.39, 12.68], [-2.96, 9.74, 13.49], [-4.84, 9.63, 13.54], [-4.94, 6.16, 13.59], [-7.71, 6.12, 13.61], [-0.31, 9.64, 15.45], [-2.47, 9.59, 15.47], [-7.31, 6.12, 15.52], [-5.43, 6.02, 15.57], [-2.96, 11.36, 16.38], [-4.84, 11.26, 16.44], [-0.0, 7.78, 16.49], [-2.77, 7.74, 16.51], [-5.24, 4.48, 18.34], [-2.47, 11.22, 18.37], [-2.38, 7.75, 18.41], [-0.5, 7.64, 18.47], [-7.9, 6.2, 19.28], [-4.84, 12.88, 19.34], [-0.0, 9.41, 19.38], [-2.77, 9.37, 19.41], [-5.24, 6.18, 21.24], [-7.41, 6.1, 21.28], [-2.4, 9.37, 21.3], [-0.51, 9.27, 21.36], [-2.92, 7.87, 22.32], [-4.8, 7.78, 22.23], [-4.92, 4.29, 22.11], [-2.85, 10.99, 22.2], [-0.32, 7.78, 24.3], [-2.58, 7.75, 24.42], [-2.4, 11.01, 24.05], [-5.47, 4.13, 24.05], [-3.07, 9.7, 25.24], [-4.88, 9.47, 25.03], [-5.08, 5.87, 24.99], [-7.51, 5.96, 24.72], [-5.37, 11.51, 6.91], [2.52, 4.68, 6.75], [-7.2, 8.01, 7.24], [-5.46, 7.91, 6.87], [1.93, 6.41, 7.69], [0.04, 6.36, 7.72], [-4.94, 9.66, 7.74], [-7.7, 9.68, 7.85], [4.61, 6.38, 9.68], [2.46, 6.29, 9.71], [-7.3, 9.66, 9.77], [-5.43, 9.54, 9.77], [-7.9, 8.08, 10.58], [0.08, 1.21, 10.65], [-4.94, 11.3, 10.69], [2.16, 4.48, 10.73], [-5.24, 8.01, 12.55], [-7.4, 7.97, 12.57], [2.56, 4.5, 12.62], [-5.43, 11.18, 12.68], [1.97, 2.95, 13.49], [0.09, 2.85, 13.54], [-4.94, 12.94, 13.59], [2.16, 6.12, 13.61], [-5.24, 9.64, 15.45], [-7.4, 9.59, 15.47], [2.56, 6.12, 15.52], [-5.43, 12.8, 15.57], [1.97, 4.58, 16.38], [0.09, 4.47, 16.44], [-4.94, 7.78, 16.49], [-7.71, 7.74, 16.51], [-5.24, 11.26, 18.34], [2.46, 4.44, 18.37], [-7.31, 7.75, 18.41], [-5.43, 7.64, 18.47], [1.97, 6.2, 19.28], [0.09, 6.1, 19.34], [-4.94, 9.41, 19.38], [-7.71, 9.37, 19.41], [-5.26, 12.91, 21.22], [2.45, 6.13, 21.29], [-7.31, 9.4, 21.28], [-5.43, 9.31, 21.38], [-7.92, 7.89, 22.17], [0.09, 0.94, 22.16], [-4.99, 11.09, 22.25], [2.16, 4.23, 22.31], [-5.19, 7.84, 24.15], [-7.33, 7.89, 24.13], [2.52, 4.28, 24.26], [-5.48, 11.04, 24.3], [1.73, 2.77, 25.21], [0.07, 2.64, 24.54], [-4.57, 12.77, 25.1], [2.16, 5.87, 25.2], [-0.44, 4.73, 6.91], [-2.42, 4.68, 6.75], [2.67, 8.01, 7.24], [-0.53, 1.12, 6.87], [-3.0, 6.41, 7.69], [-4.9, 6.36, 7.72], [-0.01, 2.88, 7.74], [-2.77, 2.9, 7.85], [-0.33, 6.38, 9.68], [-2.48, 6.29, 9.71], [-2.37, 2.87, 9.77], [-0.5, 2.75, 9.77], [1.97, 8.08, 10.58], [0.08, 7.99, 10.65], [-0.01, 4.52, 10.69], [-2.78, 4.48, 10.73], [-0.31, 1.23, 12.55], [2.46, 7.97, 12.57], [-2.38, 4.5, 12.62], [-0.5, 4.39, 12.68], [-2.96, 2.95, 13.49], [0.09, 9.63, 13.54], [-0.0, 6.16, 13.59], [-2.77, 6.12, 13.61], [-0.31, 2.85, 15.45], [-2.47, 2.81, 15.47], [-2.38, 6.12, 15.52], [-0.5, 6.02, 15.57], [-2.96, 4.58, 16.38], [-4.84, 4.47, 16.44], [-0.0, 1.0, 16.49], [2.16, 7.74, 16.51], [-0.31, 4.48, 18.34], [-2.47, 4.44, 18.37], [2.56, 7.75, 18.41], [-0.5, 0.86, 18.47], [-2.96, 6.2, 19.28], [-4.84, 6.1, 19.34], [-0.0, 2.63, 19.38], [-2.77, 2.59, 19.41], [-0.29, 6.18, 21.24], [-2.46, 6.15, 21.26], [-2.39, 2.58, 21.29], [-0.51, 2.51, 21.37], [1.96, 7.87, 22.29], [0.08, 7.76, 22.27], [0.02, 4.33, 22.14], [-2.79, 4.24, 22.11], [-0.33, 0.93, 24.05], [2.48, 7.77, 24.34], [-2.45, 4.3, 23.95], [-0.57, 4.26, 24.1], [-2.94, 2.89, 25.05], [0.18, 9.49, 24.88], [0.11, 5.87, 25.18], [-2.96, 5.76, 24.99], [0.37, 5.11, 36.3], [-2.5, 4.54, 36.45], [-2.5, 4.54, 33.51], [0.38, 5.11, 33.47], [0.33, 5.07, 30.6], [0.85, 2.29, 30.53], [-2.6, 4.42, 26.96], [0.15, 5.12, 27.76], [-6.2, 9.63, 36.3], [0.79, 2.28, 36.45], [0.79, 2.28, 33.51], [-6.2, 9.63, 33.47], [-6.16, 9.69, 30.55], [-5.82, 6.8, 30.66], [0.97, 2.32, 27.52], [-6.03, 9.61, 27.58], [-2.91, 7.37, 36.3], [-5.79, 6.8, 36.45], [-5.79, 6.8, 33.51], [-2.91, 7.37, 33.47], [-2.91, 7.36, 30.59], [-2.52, 4.53, 30.61], [-5.81, 6.83, 27.97], [-2.94, 7.31, 27.74], [-2.09, 1.71, 36.3], [-0.03, 7.93, 36.45], [-0.03, 7.93, 33.51], [-2.09, 1.71, 33.47], [-2.04, 1.74, 30.55], [3.2, 5.66, 30.56], [-0.04, 7.98, 27.93], [-2.02, 1.66, 27.71], [-8.67, 6.24, 36.3], [3.26, 5.67, 36.45], [3.26, 5.67, 33.51], [-8.67, 6.24, 33.47], [-8.75, 6.22, 30.56], [-3.28, 10.21, 30.59], [2.94, 5.67, 27.44], [-8.79, 6.23, 27.72], [-5.38, 3.97, 36.3], [-3.32, 10.19, 36.45], [-3.32, 10.19, 33.51], [-5.38, 3.97, 33.47], [-5.34, 3.99, 30.59], [-0.02, 7.95, 30.65], [-3.19, 10.12, 27.5], [-5.35, 4.01, 27.45]], "relaxed_positions_A": [[-5.37, 4.73, 6.91], [-2.42, 11.46, 6.75], [-2.27, 8.01, 7.24], [-0.53, 7.91, 6.87], [-7.93, 6.41, 7.69], [-4.9, 13.14, 7.72], [-0.01, 9.66, 7.74], [-2.77, 9.68, 7.85], [-5.26, 6.38, 9.68], [-7.41, 6.29, 9.71], [-2.37, 9.66, 9.77], [-0.5, 9.54, 9.77], [-2.96, 8.08, 10.58], [-4.86, 7.99, 10.65], [-4.94, 4.52, 10.69], [-2.78, 11.26, 10.73], [-0.31, 8.01, 12.55], [-2.47, 7.97, 12.57], [-2.38, 11.28, 12.62], [-5.43, 4.39, 12.68], [-2.96, 9.74, 13.49], [-4.84, 9.63, 13.54], [-4.94, 6.16, 13.59], [-7.71, 6.12, 13.61], [-0.31, 9.64, 15.45], [-2.47, 9.59, 15.47], [-7.31, 6.12, 15.52], [-5.43, 6.02, 15.57], [-2.96, 11.36, 16.38], [-4.84, 11.26, 16.44], [-0.0, 7.78, 16.49], [-2.77, 7.74, 16.51], [-5.24, 4.48, 18.34], [-2.47, 11.22, 18.37], [-2.38, 7.75, 18.41], [-0.5, 7.64, 18.47], [-7.9, 6.2, 19.28], [-4.84, 12.88, 19.34], [-0.0, 9.41, 19.38], [-2.77, 9.37, 19.41], [-5.25, 6.17, 21.24], [-7.42, 6.1, 21.3], [-2.39, 9.36, 21.31], [-0.5, 9.26, 21.36], [-2.92, 7.86, 22.32], [-4.8, 7.77, 22.25], [-4.94, 4.29, 22.14], [-2.84, 10.97, 22.19], [-0.28, 7.77, 24.3], [-2.54, 7.75, 24.42], [-2.41, 10.99, 24.06], [-5.48, 4.13, 24.08], [-3.07, 9.67, 25.23], [-4.88, 9.44, 25.02], [-5.04, 5.87, 25.02], [-7.62, 5.94, 24.64], [-5.37, 11.51, 6.91], [2.52, 4.68, 6.75], [-7.2, 8.01, 7.24], [-5.46, 7.91, 6.87], [1.93, 6.41, 7.69], [0.04, 6.36, 7.72], [-4.94, 9.66, 7.74], [-7.7, 9.68, 7.85], [4.61, 6.38, 9.68], [2.46, 6.29, 9.71], [-7.3, 9.66, 9.77], [-5.43, 9.54, 9.77], [-7.9, 8.08, 10.58], [0.08, 1.21, 10.65], [-4.94, 11.3, 10.69], [2.16, 4.48, 10.73], [-5.24, 8.01, 12.55], [-7.4, 7.97, 12.57], [2.56, 4.5, 12.62], [-5.43, 11.18, 12.68], [1.97, 2.95, 13.49], [0.09, 2.85, 13.54], [-4.94, 12.94, 13.59], [2.16, 6.12, 13.61], [-5.24, 9.64, 15.45], [-7.4, 9.59, 15.47], [2.56, 6.12, 15.52], [-5.43, 12.8, 15.57], [1.97, 4.58, 16.38], [0.09, 4.47, 16.44], [-4.94, 7.78, 16.49], [-7.71, 7.74, 16.51], [-5.24, 11.26, 18.34], [2.46, 4.44, 18.37], [-7.31, 7.75, 18.41], [-5.43, 7.64, 18.47], [1.97, 6.2, 19.28], [0.09, 6.1, 19.34], [-4.94, 9.41, 19.38], [-7.71, 9.37, 19.41], [-5.26, 12.9, 21.22], [2.45, 6.12, 21.29], [-7.3, 9.4, 21.29], [-5.42, 9.3, 21.37], [-7.91, 7.9, 22.16], [0.09, 0.94, 22.16], [-4.98, 11.07, 22.26], [2.16, 4.24, 22.3], [-5.23, 7.82, 24.15], [-7.38, 7.87, 24.15], [2.51, 4.25, 24.28], [-5.49, 10.99, 24.28], [1.68, 2.76, 25.22], [0.0, 2.64, 24.6], [-4.65, 12.76, 25.08], [2.19, 5.85, 25.21], [-0.44, 4.73, 6.91], [-2.42, 4.68, 6.75], [2.67, 8.01, 7.24], [-0.53, 1.12, 6.87], [-3.0, 6.41, 7.69], [-4.9, 6.36, 7.72], [-0.01, 2.88, 7.74], [-2.77, 2.9, 7.85], [-0.33, 6.38, 9.68], [-2.48, 6.29, 9.71], [-2.37, 2.87, 9.77], [-0.5, 2.75, 9.77], [1.97, 8.08, 10.58], [0.08, 7.99, 10.65], [-0.01, 4.52, 10.69], [-2.78, 4.48, 10.73], [-0.31, 1.23, 12.55], [2.46, 7.97, 12.57], [-2.38, 4.5, 12.62], [-0.5, 4.39, 12.68], [-2.96, 2.95, 13.49], [0.09, 9.63, 13.54], [-0.0, 6.16, 13.59], [-2.77, 6.12, 13.61], [-0.31, 2.85, 15.45], [-2.47, 2.81, 15.47], [-2.38, 6.12, 15.52], [-0.5, 6.02, 15.57], [-2.96, 4.58, 16.38], [-4.84, 4.47, 16.44], [-0.0, 1.0, 16.49], [2.16, 7.74, 16.51], [-0.31, 4.48, 18.34], [-2.47, 4.44, 18.37], [2.56, 7.75, 18.41], [-0.5, 0.86, 18.47], [-2.96, 6.2, 19.28], [-4.84, 6.1, 19.34], [-0.0, 2.63, 19.38], [-2.77, 2.59, 19.41], [-0.3, 6.17, 21.24], [-2.47, 6.15, 21.27], [-2.39, 2.58, 21.29], [-0.51, 2.51, 21.36], [1.97, 7.86, 22.27], [0.09, 7.76, 22.29], [0.02, 4.33, 22.15], [-2.8, 4.24, 22.11], [-0.35, 0.94, 24.03], [2.46, 7.76, 24.33], [-2.43, 4.31, 23.95], [-0.55, 4.28, 24.1], [-2.91, 2.89, 25.01], [0.21, 9.5, 24.91], [0.15, 5.87, 25.2], [-2.98, 5.77, 24.95], [0.38, 5.1, 36.35], [-2.5, 4.53, 36.49], [-2.5, 4.53, 33.55], [0.38, 5.1, 33.52], [0.35, 5.05, 30.65], [0.84, 2.27, 30.57], [-2.58, 4.42, 27.02], [0.19, 5.12, 27.78], [-6.2, 9.62, 36.35], [0.79, 2.27, 36.49], [0.79, 2.27, 33.55], [-6.2, 9.62, 33.52], [-6.16, 9.67, 30.59], [-5.81, 6.79, 30.69], [0.96, 2.31, 27.56], [-6.04, 9.58, 27.58], [-2.91, 7.36, 36.35], [-5.79, 6.79, 36.49], [-5.78, 6.79, 33.55], [-2.91, 7.36, 33.52], [-2.91, 7.34, 30.63], [-2.52, 4.52, 30.64], [-5.83, 6.8, 28.0], [-2.94, 7.28, 27.73], [-2.09, 1.7, 36.35], [-0.03, 7.92, 36.49], [-0.03, 7.92, 33.55], [-2.09, 1.7, 33.52], [-2.04, 1.74, 30.58], [3.21, 5.65, 30.6], [-0.07, 7.95, 27.97], [-2.03, 1.67, 27.7], [-8.67, 6.23, 36.35], [3.26, 5.66, 36.49], [3.26, 5.66, 33.55], [-8.66, 6.23, 33.52], [-8.73, 6.19, 30.6], [-3.28, 10.19, 30.63], [3.0, 5.68, 27.54], [-8.79, 6.2, 27.71], [-5.38, 3.97, 36.35], [-3.32, 10.18, 36.49], [-3.32, 10.18, 33.55], [-5.37, 3.97, 33.52], [-5.34, 3.97, 30.66], [-0.02, 7.93, 30.68], [-3.22, 10.1, 27.52], [-5.35, 3.98, 27.42]], "largest_force_eV_per_A": 0.01}, "notes_on_the_results": {"warnings": ["TbAs has few states at its Fermi level, which its faces, strain or doping can therefore move, and it's calculated without spin–orbit coupling."]}, "run_times": ["structure search with the learned potential PET-MAD and D3 (216 atoms): 456 s on 16 vCPUs (AMD EPYC).", "r²SCAN+rVV10 potentials and edges of a bulk crystal in our DFT code (8 atoms): 4 s on 16 vCPUs (AMD EPYC).", "HSE06 band edges of a bulk crystal in our DFT code (8 atoms): 5 s on 16 vCPUs (AMD EPYC).", "r²SCAN+rVV10 relaxation of a slab in our DFT code, 3 runs (48 to 216 atoms): 17 to 552 s each on 16 vCPUs (AMD EPYC).", "r²SCAN+rVV10 single point of a slab in our DFT code, 2 runs (168 to 216 atoms): 262 to 563 s each on 60 vCPUs (AMD EPYC, Intel Xeon).", "r²SCAN+rVV10 single point of a slab in our DFT code (48 atoms): 51 s on 16 vCPUs (AMD EPYC)."]}